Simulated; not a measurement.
{"series": "Grain boundaries in HfN (rock salt): symmetric tilt about [001]", "what_changes": "the tilt angle, which is 0° on (100)", "about": "These values are gathered from the members' own records, and the series may have further members that aren't given here. A pair of members is compared in the methods that have both. The methods disagree on it if two put it in opposite orders, each by more than any stated margin, and it's otherwise too close to tell if one is within that margin. Signs are counted likewise. A percentage is null where the mean size is within the margin. Agreement between methods doesn't show that they're right.", "quantities": [{"quantity": "the boundary's energy, in J/m²", "methods_and_checks": ["DFT at 0 K in the DFT code, on the lowest form that a search with potentials found, but for any that was set aside. r²SCAN relaxed it, and PBEsol and RPBE are single points, scaled to their own bulk volumes. The boundary has the crystal's own composition. The parted faces keep the boundary's repeat, with no larger reconstruction, and may keep part of the boundary. A larger repeat or a further search may find a weaker cut. Our energies of conducting compounds' boundaries have no lab check, as we found no usable measurement."], "members": [{"member": "28.1°, Σ17 (410)[001] symmetric tilt boundary", "r²SCAN": 2.002, "PBEsol": 2.307, "RPBE": 1.761}, {"member": "36.9°, Σ5 (310)[001] symmetric tilt boundary", "note": "Few or none of the search's random starts led straight to this form, so a lower one may well exist.", "r²SCAN": 1.673, "PBEsol": 2.006, "RPBE": 1.474}, {"member": "53.1°, Σ5 (210)[001] symmetric tilt boundary", "r²SCAN": 1.779, "PBEsol": 1.952, "RPBE": 1.572}, {"member": "67.4°, Σ13 (320)[001] symmetric tilt boundary", "note": "With all its atoms free, the cleaved cell's thin grains or its second boundary changed, and r²SCAN's work of separation was 2.53 J/m². So the half of it around that boundary was held, which can leave the work a few per cent high.", "r²SCAN": 1.913, "PBEsol": 2.136, "RPBE": 1.705}], "agreement": {"margin": 0.02, "all methods": {"on_each_member's_sign": {"agree": 4, "disagree": 0}, "on_each_pair's_order": {"agree": 5, "disagree": 1}}, "PBEsol against r²SCAN": {"on_each_member's_sign": {"agree": 4, "disagree": 0}, "on_each_pair's_order": {"agree": 5, "disagree": 1}, "mean_difference": 0.259, "mean_absolute_difference_as_percent_of_the_mean_size": 14.0, "mean_absolute_difference_in_changes_between_members_as_percent_of_their_mean_size": 50.1}, "RPBE against r²SCAN": {"on_each_member's_sign": {"agree": 4, "disagree": 0}, "on_each_pair's_order": {"agree": 6, "disagree": 0}, "mean_difference": -0.214, "mean_absolute_difference_as_percent_of_the_mean_size": 11.6, "mean_absolute_difference_in_changes_between_members_as_percent_of_their_mean_size": 11.3}}}, {"quantity": "the work of separation, in J/m²", "methods_and_checks": ["DFT at 0 K in the DFT code, on the lowest form that a search with potentials found, but for any that was set aside. r²SCAN relaxed it, and PBEsol and RPBE are single points, scaled to their own bulk volumes. The boundary has the crystal's own composition. The parted faces keep the boundary's repeat, with no larger reconstruction, and may keep part of the boundary. A larger repeat or a further search may find a weaker cut. Our energies of conducting compounds' boundaries have no lab check, as we found no usable measurement."], "members": [{"member": "28.1°, Σ17 (410)[001] symmetric tilt boundary", "r²SCAN": 1.97, "PBEsol": 1.92, "RPBE": 1.37}, {"member": "36.9°, Σ5 (310)[001] symmetric tilt boundary", "note": "Few or none of the search's random starts led straight to this form, so a lower one may well exist.", "r²SCAN": 2.47, "PBEsol": 2.45, "RPBE": 1.84}, {"member": "53.1°, Σ5 (210)[001] symmetric tilt boundary", "r²SCAN": 2.78, "PBEsol": 2.94, "RPBE": 2.14}, {"member": "67.4°, Σ13 (320)[001] symmetric tilt boundary", "note": "With all its atoms free, the cleaved cell's thin grains or its second boundary changed, and r²SCAN's work of separation was 2.53 J/m². So the half of it around that boundary was held, which can leave the work a few per cent high.", "r²SCAN": 2.55, "PBEsol": 2.63, "RPBE": 1.83}], "agreement": {"margin": 0.04, "all methods": {"on_each_member's_sign": {"agree": 4, "disagree": 0}, "on_each_pair's_order": {"agree": 5, "disagree": 0, "too_close_to_tell": 1}}, "PBEsol against r²SCAN": {"on_each_member's_sign": {"agree": 4, "disagree": 0}, "on_each_pair's_order": {"agree": 6, "disagree": 0}, "mean_difference": 0.0425, "mean_absolute_difference_as_percent_of_the_mean_size": 3.2, "mean_absolute_difference_in_changes_between_members_as_percent_of_their_mean_size": 29.1}, "RPBE against r²SCAN": {"on_each_member's_sign": {"agree": 4, "disagree": 0}, "on_each_pair's_order": {"agree": 5, "disagree": 0, "too_close_to_tell": 1}, "mean_difference": -0.647, "mean_absolute_difference_as_percent_of_the_mean_size": 26.5, "mean_absolute_difference_in_changes_between_members_as_percent_of_their_mean_size": 14.7}}}, {"quantity": "the excess volume, in Å³/Å²", "methods_and_checks": ["DFT at 0 K in the DFT code, on the lowest form that a search with potentials found, but for any that was set aside. r²SCAN relaxed it, and PBEsol and RPBE are single points, scaled to their own bulk volumes. The boundary has the crystal's own composition. The parted faces keep the boundary's repeat, with no larger reconstruction, and may keep part of the boundary. A larger repeat or a further search may find a weaker cut. Our energies of conducting compounds' boundaries have no lab check, as we found no usable measurement."], "members": [{"member": "28.1°, Σ17 (410)[001] symmetric tilt boundary", "r²SCAN": 0.84}, {"member": "36.9°, Σ5 (310)[001] symmetric tilt boundary", "note": "Few or none of the search's random starts led straight to this form, so a lower one may well exist.", "r²SCAN": 0.76}, {"member": "53.1°, Σ5 (210)[001] symmetric tilt boundary", "r²SCAN": 0.48}, {"member": "67.4°, Σ13 (320)[001] symmetric tilt boundary", "note": "With all its atoms free, the cleaved cell's thin grains or its second boundary changed, and r²SCAN's work of separation was 2.53 J/m². So the half of it around that boundary was held, which can leave the work a few per cent high.", "r²SCAN": 0.48}]}]}